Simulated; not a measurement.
{"subject": "Segregation of B to the Σ5 (310)[001] symmetric tilt boundary of Mo (bcc)", "series": ["Guests at the Σ5 (310)[001] symmetric tilt boundary of Mo (bcc), in which the guest changes", "B at the grain boundaries of Mo (bcc), in which the boundary changes", "B at the Σ5 (310)[001] symmetric tilt boundary of bcc metals, in which the host changes"], "method": "Plane-wave PAW r²SCAN, at a cutoff of 450 eV, with no spin–orbit coupling, zero-point energy or entropy. The periodic cell has 130 sites and one guest for every 0.78 nm² of the boundary, 9.3 Å from its images. Its size is fixed, and its second boundary, whose atoms are held, is 13.2 Å away. The learned potential PET-MAD proposed forms at the boundary from 56 starts. r²SCAN relaxed 3 of those forms, mostly the likeliest to be lowest. The perfect crystal, in a cell of 128 sites, was searched likewise. The starts had the guest both on sites and in holes, and an atom that it replaces goes to the perfect crystal. A guest beside a vacancy wasn't tried, and a large one may lie lower there. Relaxations ran to 0.015 eV/Å, looser than the program's default, on 5 k-points with a Gaussian smearing of 0.25 eV. Each energy is a single point on 26 k-points, at a smearing of 0.15 eV, with a search for lower electronic states, extrapolated to no smearing. In those the program solves a few k-points and interpolates to the rest, which isn't its default, and the search's trials take a coarser mesh. The other cells' meshes are about as dense. The other methods are such single points on r²SCAN's lowest structures, scaled to their own volume of Mo: PBEsol (300 eV, lengths × 0.9932) and RPBE (300 eV, lengths × 1.008). Neighbours are an element's atoms up to 1.25 times as far as its nearest. A segregation energy is a form's energy less that of the guest's lowest form in the perfect crystal, so a negative one means that the boundary binds it. Whether the guest would dissolve or precipitate isn't tested.", "known_errors": "In our tests on 14 cases in metals, twice the area moved the lowest segregation energy by 0.04 eV on average (6% of the mean size, and at most 0.20 eV), and the change in the work of separation by 0.05 eV on average (5% of the mean size, and at most 0.39 eV). Harder searches on other potentials found a form over 0.05 eV lower, in the bulk or at the boundary, in none of 40 random cases, and on the faces in 1 of 40.", "lab_check": "This sort missed its lab check, of segregation energies in metals. Differences between guests' enthalpies in one metal were off by 0.43 eV, or 139% of their measured size. The median of three of our higher-energy boundaries stood for a polycrystal. Ours is the lowest site's energy at 0 K, while a measurement is made hot, and averages over many sites.", "clean_boundary": {"method": "r²SCAN", "crystal": "bcc", "sigma": 5, "disorientation_deg": 36.87, "energy_J_m2": 1.835, "excess_volume_A": 0.24, "work_of_separation_J_m2": 4.91, "roomiest_hole_radius_A": 2.19, "roomiest_hole_radius_in_the_bulk_A": 1.76, "repeat_in_coincidence_cells": 1, "found_by": "A search of 1,734 trials on interatomic potentials, ranked by the learned PET-MAD, varied the grains' slide, the boundary's number of atoms and its repeat, at the crystal's composition. r²SCAN relaxed the lowest candidates, and this is the lowest of those that ended soundly, or the simplest that ties with it."}, "in_the_perfect_crystal": [{"form": "interstitial", "r²SCAN": {"nearest_site_of_the_clean_cell_A": 1.58, "guest_to_neighbours_A": {"Mo": [1.98, 1.98, 2.2, 2.2, 2.21, 2.21]}, "guest_Voronoi_volume_A3": 9.6, "largest_move_of_the_host_A": 0.41, "guest_Bader_charge_e": -1.09}}, {"form": "in place of Mo", "r²SCAN": {"site_without_the_guest": {"neighbours": "14 Mo at a mean 2.91 Å", "Voronoi_volume_A3": 15.6}, "guest_off_that_site_A": 0.5, "guest_to_neighbours_A": {"Mo": [2.45, 2.45, 2.45, 2.46, 2.62, 3.02, 3.02, 3.03, 3.03]}, "guest_Voronoi_volume_A3": 14.9, "largest_move_of_the_host_A": 0.05, "guest_Bader_charge_e": -0.77, "above_the_lowest_eV": 0.35}}], "at_the_boundary": [{"form": "interstitial, on the plane", "such_places_per_nm2": 6.37, "r²SCAN": {"nearest_site_of_the_clean_cell_A": 2.08, "guest_to_neighbours_A": {"Mo": [2.25, 2.25, 2.29, 2.29, 2.33, 2.33, 2.48, 2.48]}, "guest_Voronoi_volume_A3": 10.6, "largest_move_of_the_host_A": 0.2, "guest_Bader_charge_e": -1.12, "segregation_energy_eV": -3.37}}, {"form": "interstitial, 1.0 Å from the plane", "such_places_per_nm2": 12.74, "r²SCAN": {"nearest_site_of_the_clean_cell_A": 1.39, "guest_to_neighbours_A": {"Mo": [2.13, 2.19, 2.27, 2.27, 2.31, 2.43, 2.61, 2.65]}, "guest_Voronoi_volume_A3": 10.9, "largest_move_of_the_host_A": 0.76, "guest_Bader_charge_e": -1.04, "segregation_energy_eV": -2.19}}], "lowest_form": {"segregation_energy_eV": {"r²SCAN": -3.37, "PBEsol": -3.42, "RPBE": -3.13}, "agreement": "The methods agree on the sign. In r²SCAN, PBEsol and RPBE the boundary binds the guest. They span 0.29 eV, or 8% of the largest."}, "cohesion": {"method": "The cell is parted at the weakest cut that was found for the clean boundary (others may be as weak) by 13 Å of vacuum, with a dipole correction, and relaxed. The change in the work of separation is the guest's energy on the faces less that in its lowest form at the boundary (Rice and Wang's measure), so a positive one strengthens it and a negative one embrittles it. This is ideal brittle parting, with no plasticity, and it matters only as far as the guest gathers there. r²SCAN relaxed 2 of the potential's forms on the faces.", "lab_check": "This sort passed its lab check, of the sign of a guest's effect on cohesion in metals. Most of those measurements are loose, and the size of the change is unchecked.", "with_the_guest_in_its_lowest_form_on_or_just_under_either_face": {"form": "added, 0.3 Å beyond the outermost plane of a face", "r²SCAN": {"guest_to_neighbours_A": {"Mo": [2.23, 2.23, 2.27, 2.27, 2.33]}, "largest_move_of_the_host_A": 0.21, "guest_Bader_charge_e": -0.98, "change_in_work_function_eV": 0.13, "segregation_energy_eV": -2.98}, "change_in_work_of_separation_eV_per_guest": {"r²SCAN": 0.4, "PBEsol": 0.54, "RPBE": 0.46}, "at_this_coverage": {"r²SCAN": {"J_m2": 0.08, "percent_of_the_clean_work": 1.7}}, "agreement": "The methods agree on the sign. In r²SCAN, PBEsol and RPBE it raises the work of separation of the boundary. They span 0.14 eV, or 26% of the largest."}, "with_the_guest_left_where_that_cut_finds_it": "the same form"}, "structure": {"about": "The lowest form at the boundary, relaxed in r²SCAN, in Å, from the guest outwards. The boundary is normal to z.", "cell": [[7.877, 4.982, 0.0], [-7.877, 4.982, 0.0], [0.0, 0.0, 26.391]], "atoms": "B 0.00 0.00 0.00; Mo -1.31 1.28 1.31; Mo 1.31 1.28 -1.31; Mo -1.57 -1.66 0.04; Mo 1.58 -1.66 -0.04; Mo -0.23 -0.77 -2.19; Mo 0.23 -0.77 2.19; Mo -1.82 1.20 -1.18; Mo 1.82 1.20 1.18; Mo 0.00 3.28 0.00; Mo -2.91 -0.77 2.15; Mo 2.91 -0.77 -2.15; Mo -0.27 2.26 -3.15; Mo 0.27 2.27 3.15; Mo -0.36 -3.73 -1.20; Mo 0.36 -3.74 1.21; Mo -3.40 -0.75 -2.10; Mo 3.40 -0.75 2.09; Mo -1.31 -2.73 3.12; Mo 1.30 -2.74 -3.12; Mo -1.31 0.25 4.16; Mo 1.32 0.25 -4.16; Mo -1.85 0.25 -4.13; Mo 1.85 0.25 4.13; Mo 1.85 -2.73 3.12; Mo -1.85 -2.74 -3.12; Mo -4.38 1.23 1.21; Mo 4.38 1.23 -1.21; Mo 2.89 2.28 -3.16; Mo -2.90 2.28 3.16; Mo -4.72 -1.73 -0.01; Mo 4.73 -1.73 0.00; Mo 3.42 2.25 3.12; Mo -3.42 2.25 -3.12; Mo -5.06 1.23 -1.21; Mo 5.06 1.23 1.21; Mo -0.28 -1.74 -5.12; Mo 0.28 -1.74 5.12; Mo -4.46 0.25 4.14; Mo 4.46 0.24 -4.14; Mo 2.88 -1.74 -5.11; Mo -2.88 -1.74 5.12; Mo 1.30 3.25 -5.11; Mo -1.30 3.26 5.11; Mo 0.28 1.26 6.11; Mo -0.29 1.25 -6.11; Mo 0.27 -4.73 4.13; Mo -0.27 -4.73 -4.13; Mo -1.85 3.25 -5.11; Mo 1.86 3.25 5.11; Mo -3.43 -1.73 -5.11; Mo 3.42 -1.73 5.11; Mo -6.04 -0.77 2.10; Mo 6.04 -0.77 -2.10; Mo -5.00 0.25 -4.13; Mo 5.00 0.25 4.13; Mo 2.87 1.25 -6.12; Mo -2.87 1.26 6.11; Mo -6.57 -0.74 -2.11; Mo 6.57 -0.74 2.11; Mo 3.43 1.26 6.11; Mo -3.44 1.26 -6.11; Mo 1.29 -3.73 -6.11; Mo -1.29 -3.73 6.11; Mo 1.28 -0.75 -7.12; Mo -1.29 -0.74 7.12; Mo 1.86 -3.73 6.11; Mo -1.86 -3.73 -6.11; Mo 1.86 -0.74 7.11; Mo -1.87 -0.74 -7.11; Mo -0.29 4.24 -7.11; Mo 0.29 4.24 7.11; Mo 4.43 -0.75 -7.11; Mo -4.44 -0.74 7.11; Mo -1.28 2.25 8.10; Mo 1.28 2.25 -8.10; Mo -0.30 -2.74 -8.11; Mo 0.30 -2.74 8.11; Mo -1.87 2.25 -8.10; Mo 1.87 2.25 8.10; Mo 5.02 -0.74 7.11; Mo -5.02 -0.74 -7.11; Mo 2.85 -2.73 -8.10; Mo -2.85 -2.73 8.10; Mo -0.31 0.26 -9.09; Mo 0.30 0.26 9.09; Mo -3.45 -2.73 -8.10; Mo 3.45 -2.73 8.10; Mo 2.85 0.26 -9.09; Mo -2.85 0.26 9.09; Mo -3.46 0.26 -9.09; Mo 3.45 0.26 9.09; Mo 1.25 -1.75 -10.09; Mo -1.26 -1.75 10.09; Mo 1.89 -1.75 10.09; Mo -1.90 -1.75 -10.09; Mo -0.32 3.23 -10.09; Mo 0.32 3.24 10.09; Mo 6.00 0.26 -9.09; Mo -6.00 0.26 9.09; Mo 4.41 -1.75 -10.09; Mo -4.41 -1.75 10.09; Mo 1.27 1.27 -11.09; Mo -1.27 1.27 11.09; Mo 6.60 0.26 9.09; Mo -6.61 0.26 -9.09; Mo -1.88 1.26 -11.09; Mo 1.88 1.26 11.09; Mo 5.04 -1.75 10.09; Mo -5.05 -1.75 -10.09; Mo -0.31 -3.72 -11.09; Mo 0.31 -3.72 11.09; Mo 4.42 1.27 -11.09; Mo -4.42 1.27 11.09; Mo 0.42 -0.73 12.00; Mo -0.42 -0.73 -12.00; Mo -5.03 1.26 -11.09; Mo 5.03 1.26 11.09; Mo 2.73 -0.73 -12.00; Mo -2.73 -0.73 12.00; Mo 3.57 -0.73 12.00; Mo -3.57 -0.73 -12.00; Mo 1.15 4.25 -12.00; Mo -1.15 4.25 12.00; Mo 0.00 2.21 13.20; Mo 5.88 -0.73 -12.00; Mo -5.88 -0.73 12.00; Mo 1.57 -2.77 13.20; Mo -1.58 -2.77 13.20; Mo 3.15 2.21 13.20; Mo -3.15 2.21 13.20"}, "run_times": ["relaxations with the learned potential PET-MAD, which propose the guest's sites, 3 runs (128 to 130 atoms): 59 to 220 s each on 16 vCPUs (AMD EPYC).", "r²SCAN relaxation, 10 runs (128 to 131 atoms): 170 to 495 s each on 8 vCPUs (AMD EPYC).", "r²SCAN single point, with a search for lower electronic states, in the DFT code, 3 runs (128 to 131 atoms): 340 to 905 s each on 16 vCPUs (AMD EPYC).", "r²SCAN single point, with a search for lower electronic states, in the DFT code, 2 runs (129 to 131 atoms): 31 to 43 s each on one H100.", "r²SCAN single point, with a search for lower electronic states, in the DFT code, 3 runs (128 to 131 atoms): 36 to 69 s each on one H200.", "PBEsol stresses of the perfect crystal, for its lattice, in the DFT code (1 atoms): 5 s on 16 vCPUs (AMD EPYC).", "PBEsol single point, with a search for lower electronic states, in the DFT code, 3 runs (129 to 131 atoms): 20 to 28 s each on one H200.", "PBEsol single point, with a search for lower electronic states, in the DFT code, 3 runs (128 to 131 atoms): 144 to 406 s each on 16 vCPUs (AMD EPYC).", "RPBE stresses of the perfect crystal, for its lattice, in the DFT code (1 atoms): 4 s on 16 vCPUs (AMD EPYC).", "RPBE single point, with a search for lower electronic states, in the DFT code (129 atoms): 24 s on one H100.", "RPBE single point, with a search for lower electronic states, in the DFT code, 3 runs (128 to 131 atoms): 100 to 378 s each on 16 vCPUs (AMD EPYC).", "RPBE single point, with a search for lower electronic states, in the DFT code, 2 runs (130 to 131 atoms): 20 to 28 s each on one H200.", "r²SCAN relaxation, 2 runs (130 to 131 atoms): 18 to 23 s each on one H200.", "r²SCAN relaxation (130 atoms): 323 s on 16 vCPUs (AMD EPYC)."]}